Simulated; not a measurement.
{"subject": "Segregation of Ir to the Σ3 (111)[1-10] symmetric tilt boundary of Cu (fcc)", "series": ["Guests at the Σ3 (111)[1-10] symmetric tilt boundary of Cu (fcc), in which the guest changes", "Ir at the grain boundaries of Cu (fcc), in which the boundary changes", "Ir at the Σ3 (111)[1-10] symmetric tilt boundary of fcc metals, in which the host changes"], "method": "Plane-wave PAW r²SCAN, at a cutoff of 570 eV, with no spin–orbit coupling, zero-point energy or entropy. The periodic cell has 144 sites and one guest for every 0.66 nm² of the boundary, 8.8 Å from its images. Its size is fixed, and its second boundary, whose atoms are held, is 12.4 Å away. The learned potential PET-MAD proposed forms at the boundary from 15 starts. r²SCAN relaxed 2 of those forms, mostly the likeliest to be lowest. The perfect crystal, in a cell of 108 sites, was searched likewise. The starts had the guest both on sites and in holes, and an atom that it replaces goes to the perfect crystal. A guest beside a vacancy wasn't tried, and a large one may lie lower there. Relaxations ran to 0.015 eV/Å, looser than the program's default, on 6 k-points with a Gaussian smearing of 0.25 eV. Each energy is a single point on 35 k-points, at a smearing of 0.15 eV, with a search for lower electronic states, extrapolated to no smearing. In those the program solves a few k-points and interpolates to the rest, which isn't its default, and the search's trials take a coarser mesh. The other cells' meshes are about as dense. The other methods are such single points on r²SCAN's lowest structures, scaled to their own volume of Cu: PBEsol (360 eV, lengths × 0.9964) and RPBE (360 eV, lengths × 1.0269). Neighbours are an element's atoms up to 1.25 times as far as its nearest. A segregation energy is a form's energy less that of the guest's lowest form in the perfect crystal, so a negative one means that the boundary binds it. Whether the guest would dissolve or precipitate isn't tested.", "known_errors": "In our tests on 14 cases in metals, twice the area moved the lowest segregation energy by 0.04 eV on average (6% of the mean size, and at most 0.20 eV), and the change in the work of separation by 0.05 eV on average (5% of the mean size, and at most 0.39 eV). Harder searches on other potentials found a form over 0.05 eV lower, in the bulk or at the boundary, in none of 40 random cases, and on the faces in 1 of 40.", "lab_check": "This sort missed its lab check, of segregation energies in metals. Differences between guests' enthalpies in one metal were off by 0.43 eV, or 139% of their measured size. The median of three of our higher-energy boundaries stood for a polycrystal. Ours is the lowest site's energy at 0 K, while a measurement is made hot, and averages over many sites.", "clean_boundary": {"method": "r²SCAN", "crystal": "fcc", "sigma": 3, "disorientation_deg": 60.0, "energy_J_m2": 0.024, "excess_volume_A": -0.0, "work_of_separation_J_m2": 3.15, "roomiest_hole_radius_A": 1.79, "roomiest_hole_radius_in_the_bulk_A": 1.79, "repeat_in_coincidence_cells": 1, "found_by": "A search of 3,379 trials on interatomic potentials, ranked by the learned PET-MAD, varied the grains' slide, the boundary's number of atoms and its repeat, at the crystal's composition. r²SCAN relaxed the lowest candidates, and this is the lowest of those that ended soundly, or the simplest that ties with it."}, "in_the_perfect_crystal": [{"form": "in place of Cu", "r²SCAN": {"site_without_the_guest": {"neighbours": "12 Cu at a mean 2.53 Å", "Voronoi_volume_A3": 11.4}, "guest_to_neighbours_A": {"Cu": [2.56, 2.56, 2.56, 2.56, 2.56, 2.56, 2.56, 2.56, 2.56, 2.56, 2.56, 2.56]}, "guest_Voronoi_volume_A3": 11.9, "largest_move_of_the_host_A": 0.03, "guest_Bader_charge_e": -0.68}}], "at_the_boundary": [{"form": "in place of Cu, 2.1 Å from the plane", "such_places_per_nm2": 36.13, "r²SCAN": {"site_without_the_guest": {"neighbours": "12 Cu at a mean 2.53 Å", "Voronoi_volume_A3": 11.4}, "guest_to_neighbours_A": {"Cu": [2.56, 2.56, 2.56, 2.56, 2.56, 2.56, 2.56, 2.56, 2.56, 2.56, 2.57, 2.57]}, "guest_Voronoi_volume_A3": 11.9, "largest_move_of_the_host_A": 0.06, "guest_Bader_charge_e": -0.67, "segregation_energy_eV": 0.04}}, {"form": "in place of Cu, on the plane", "such_places_per_nm2": 18.06, "r²SCAN": {"site_without_the_guest": {"neighbours": "12 Cu at a mean 2.53 Å", "Voronoi_volume_A3": 11.4}, "guest_to_neighbours_A": {"Cu": [2.56, 2.56, 2.56, 2.56, 2.56, 2.56, 2.56, 2.57, 2.57, 2.57, 2.57, 2.57]}, "guest_Voronoi_volume_A3": 11.9, "largest_move_of_the_host_A": 0.07, "guest_Bader_charge_e": -0.67, "segregation_energy_eV": 0.04}}], "lowest_form": {"segregation_energy_eV": {"r²SCAN": 0.04, "PBEsol": 0.05, "RPBE": 0.03}, "agreement": "In r²SCAN, PBEsol and RPBE the value is within 0.05 eV of zero."}, "cohesion": {"method": "The cell is parted at the weakest cut that was found for the clean boundary (others may be as weak) by 13 Å of vacuum, with a dipole correction, and relaxed. The change in the work of separation is the guest's energy on the faces less that in its lowest form at the boundary (Rice and Wang's measure), so a positive one strengthens it and a negative one embrittles it. This is ideal brittle parting, with no plasticity, and it matters only as far as the guest gathers there. r²SCAN relaxed 2 of the potential's forms on the faces.", "lab_check": "This sort passed its lab check, of the sign of a guest's effect on cohesion in metals. Most of those measurements are loose, and the size of the change is unchecked.", "with_the_guest_in_its_lowest_form_on_or_just_under_either_face": {"form": "in place of Cu, 2.0 Å beneath the outermost plane of a face", "r²SCAN": {"site_without_the_guest": {"neighbours": "12 Cu at a mean 2.52 Å", "Voronoi_volume_A3": 11.3}, "guest_to_neighbours_A": {"Cu": [2.54, 2.54, 2.54, 2.56, 2.56, 2.56, 2.56, 2.56, 2.56, 2.57, 2.57, 2.57]}, "guest_Voronoi_volume_A3": 11.8, "largest_move_of_the_host_A": 0.07, "guest_Bader_charge_e": -0.65, "change_in_work_function_eV": 0.02, "segregation_energy_eV": 0.16}, "change_in_work_of_separation_eV_per_guest": {"r²SCAN": 0.12, "PBEsol": 0.12, "RPBE": 0.11}, "at_this_coverage": {"r²SCAN": {"J_m2": 0.03, "percent_of_the_clean_work": 0.9}}, "agreement": "The methods agree on the sign. In r²SCAN, PBEsol and RPBE it raises the work of separation of the boundary. They span 0.01 eV, or 8% of the largest."}, "with_the_guest_left_where_that_cut_finds_it": "the same form"}, "structure": {"about": "The lowest form at the boundary, relaxed in r²SCAN, in Å, from the guest outwards. The boundary is normal to z.", "cell": [[7.585, -4.379, 0.0], [7.585, 4.379, 0.0], [0.0, 0.0, 24.772]], "atoms": "Ir 0.00 0.00 0.00; Cu -1.28 2.21 0.01; Cu -2.56 0.00 0.01; Cu 2.56 0.00 0.01; Cu 1.28 -2.21 0.01; Cu -1.28 0.74 -2.09; Cu 1.28 2.21 0.01; Cu -1.28 -2.22 0.01; Cu 1.28 0.74 -2.09; Cu 0.00 -1.48 -2.09; Cu 1.27 -0.73 2.10; Cu 0.00 1.48 2.10; Cu -1.28 -0.73 2.10; Cu 0.00 2.92 -2.06; Cu -2.53 -1.46 -2.06; Cu 2.53 -1.46 -2.06; Cu 2.53 1.46 2.08; Cu 0.00 -2.92 2.08; Cu -2.54 1.47 2.08; Cu 0.00 0.00 4.15; Cu 0.00 4.38 0.01; Cu -3.79 -2.19 0.01; Cu 3.79 -2.19 0.01; Cu -3.80 0.73 -2.06; Cu 0.01 1.46 -4.13; Cu -1.26 -0.74 -4.13; Cu 3.80 0.73 -2.06; Cu 3.79 -0.73 2.08; Cu 2.53 -2.92 2.08; Cu 1.27 -0.74 -4.13; Cu -3.80 -0.73 2.08; Cu -2.53 0.00 4.15; Cu 1.27 2.19 4.15; Cu -1.26 2.19 4.15; Cu -1.26 -2.19 4.15; Cu 2.53 0.00 4.15; Cu 1.27 -2.19 4.15; Cu -2.53 1.46 -4.13; Cu -5.06 0.00 0.01; Cu 5.06 0.00 0.01; Cu 2.54 1.46 -4.13; Cu 0.01 -2.93 -4.13; Cu -1.26 3.64 -4.12; Cu -3.78 -0.73 -4.12; Cu -5.05 -1.46 -2.06; Cu 1.27 3.64 -4.12; Cu -2.52 -2.92 -4.12; Cu 5.05 -1.46 -2.06; Cu 5.05 1.46 2.08; Cu 3.80 -0.73 -4.12; Cu -3.79 2.19 4.15; Cu 0.00 4.38 4.15; Cu -3.79 -2.19 4.15; Cu 0.01 -0.01 -6.19; Cu -1.26 0.73 6.21; Cu 1.27 0.73 6.21; Cu 0.01 -1.46 6.21; Cu -5.05 0.00 4.15; Cu 5.06 0.00 4.15; Cu -1.25 2.18 -6.19; Cu -2.52 -0.01 -6.19; Cu -5.05 1.46 -4.12; Cu -6.32 0.72 -2.06; Cu 1.28 2.18 -6.19; Cu -1.25 -2.20 -6.19; Cu 6.32 -0.72 2.08; Cu 6.32 0.72 -2.06; Cu 2.54 -0.01 -6.19; Cu 1.28 -2.20 -6.19; Cu -6.32 -0.72 2.08; Cu 0.01 2.92 6.21; Cu -2.52 -1.46 6.21; Cu 2.54 -1.46 6.21; Cu -2.52 2.92 6.21; Cu -3.79 0.73 6.21; Cu 3.80 0.73 6.21; Cu -3.78 2.18 -6.19; Cu 0.01 4.37 -6.19; Cu -3.78 -2.20 -6.19; Cu -5.04 -0.01 -6.18; Cu 5.07 -0.01 -6.18; Cu -5.05 -1.46 6.21; Cu -1.25 0.72 -8.25; Cu 1.28 0.72 -8.25; Cu 0.02 -1.47 -8.25; Cu 0.01 1.45 8.27; Cu -1.25 -0.74 8.27; Cu 1.28 -0.74 8.27; Cu 0.02 2.91 -8.25; Cu -2.51 -1.47 -8.25; Cu 2.55 -1.47 -8.25; Cu -2.52 1.45 8.27; Cu 2.54 1.45 8.27; Cu 0.01 -2.93 8.27; Cu -6.31 0.72 6.21; Cu 6.33 0.72 6.21; Cu -2.51 2.91 -8.25; Cu -3.77 0.72 -8.25; Cu 3.81 0.72 -8.25; Cu -1.26 3.64 8.27; Cu -3.78 -0.73 8.27; Cu 3.80 -0.74 8.27; Cu -5.04 -1.47 -8.25; Cu -5.05 1.45 8.27; Cu 5.07 1.45 8.27; Cu 0.01 -0.01 10.33; Cu -6.30 0.72 -8.25; Cu 0.02 1.44 -10.31; Cu -1.24 -0.75 -10.31; Cu 1.29 -0.75 -10.31; Cu 6.34 0.72 -8.25; Cu -6.31 -0.74 8.27; Cu -1.25 2.18 10.33; Cu -2.51 -0.01 10.33; Cu 1.28 2.18 10.33; Cu -1.25 -2.20 10.33; Cu 2.54 -0.01 10.33; Cu 1.28 -2.20 10.33; Cu -2.50 1.44 -10.31; Cu 2.55 1.44 -10.31; Cu 0.02 -2.93 -10.31; Cu -1.24 3.63 -10.31; Cu -3.77 -0.75 -10.31; Cu 1.29 3.63 -10.31; Cu 3.82 -0.75 -10.31; Cu -3.78 2.18 10.33; Cu 0.01 4.37 10.33; Cu 3.81 2.18 10.33; Cu -5.04 -0.01 10.33; Cu 5.07 -0.01 10.33; Cu -5.03 1.44 -10.31; Cu 5.08 1.44 -10.31; Cu -1.24 0.72 -12.38; Cu 1.28 0.72 -12.38; Cu 0.02 -1.47 -12.38; Cu 0.02 2.91 -12.38; Cu -2.51 -1.47 -12.38; Cu 2.55 -1.47 -12.38; Cu -2.51 2.91 -12.38; Cu -3.77 0.72 -12.38; Cu 2.55 2.91 -12.38; Cu 3.81 0.72 -12.38; Cu -6.30 0.72 -12.38; Cu 6.34 0.72 -12.38"}, "run_times": ["relaxations with the learned potential PET-MAD, which propose the guest's sites, 3 runs (108 to 144 atoms): 126 to 244 s each on 16 vCPUs (AMD EPYC, Intel Xeon).", "r²SCAN relaxation, 4 runs (108 to 109 atoms): 110 to 429 s each on 8 vCPUs (AMD EPYC).", "r²SCAN single point, with a search for lower electronic states, in the DFT code (108 atoms): 45 s on one H100.", "r²SCAN single point, with a search for lower electronic states, in the DFT code, 3 runs (108 to 144 atoms): 544 to 1,459 s each on 16 vCPUs (AMD EPYC, Intel Xeon).", "PBEsol stresses of the perfect crystal, for its lattice, in the DFT code (1 atoms): 4 s on 16 vCPUs (AMD EPYC).", "PBEsol single point, with a search for lower electronic states, in the DFT code, 2 runs (108 atoms): 552 to 716 s each on 8 vCPUs (AMD EPYC, AMD EPYC 9755).", "RPBE stresses of the perfect crystal, for its lattice, in the DFT code (1 atoms): 5 s on 16 vCPUs (AMD EPYC).", "RPBE single point, with a search for lower electronic states, in the DFT code, 2 runs (108 atoms): 526 to 786 s each on 8 vCPUs (AMD EPYC, AMD EPYC 9755).", "r²SCAN relaxation (144 atoms): 11 s on one H100.", "r²SCAN relaxation, 6 runs (144 atoms): 281 to 509 s each on 16 vCPUs (AMD EPYC, AMD EPYC 9755, Intel Xeon).", "r²SCAN single point, with a search for lower electronic states, in the DFT code, 2 runs (144 atoms): 66 to 98 s each on one H200.", "PBEsol single point, with a search for lower electronic states, in the DFT code (144 atoms): 1,426 s on 16 vCPUs (Intel Xeon).", "PBEsol single point, with a search for lower electronic states, in the DFT code, 3 runs (144 atoms): 23 to 39 s each on one H100.", "RPBE single point, with a search for lower electronic states, in the DFT code (144 atoms): 1,004 s on 16 vCPUs (Intel Xeon).", "RPBE single point, with a search for lower electronic states, in the DFT code, 3 runs (144 atoms): 28 to 34 s each on one H100.", "r²SCAN relaxation (144 atoms): 16 s on one H200.", "r²SCAN single point, with a search for lower electronic states, in the DFT code, in which at least one calculation stopped for want of memory, 2 runs: 132 to 165 s each on 16 vCPUs (AMD EPYC, Intel Xeon 6975P-C).", "r²SCAN single point, with a search for lower electronic states, in the DFT code, 2 runs (144 atoms): 779 to 987 s each on 32 vCPUs (AMD EPYC)."]}